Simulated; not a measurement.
{"material": "I4/mmm OsAl₂(110) on Pnma Sb₂Se₃(100)", "family": "junctions of semiconductors and insulators", "design": {"substrate": "Sb2Se3", "film": "OsAl2", "fit": 1}, "method": "One abrupt interface between two stoichiometric slabs in vacuum, at 0 K, with the film strained to the substrate. Indices are on the axes of each space group's standard setting. Each crystal was relaxed beforehand in r²SCAN+rVV10 in VASP. The learned potential PET-MAD ranked its faces and endings, and with D3 chose the arrangement, and but for magnetic metals and some other magnets set the film's thinning and inner displacements and each slab's far face, which DFT holds as they are. r²SCAN+rVV10 in our DFT code (PAW, 480 eV, dipole correction) relaxed up to 6 Å on each side of the interface, and the same atoms of each slab alone, for up to three pairs of endings. The values are those of the pair with the highest work of separation less the cost of its two cuts, which is the potential's less what the bare slabs gain in DFT. Band edges are those of the unstrained bulk crystals in HSE06, plus any spin–orbit shift from r²SCAN in VASP, lined up by the atoms' potentials in each slab's middle, and followed to the interface along any field there.", "check_against_measurements": {"summary": "The valence offsets were compared with published measurements on 103 pairs, whatever face was measured, and the conduction offsets on 40, many of them derived from measured gaps. They were 0.91 and 0.93 eV off (root mean square). Half of the valence offsets were within 0.38 eV, but 19 missed by over 1 eV, and the worst by 3.9 eV. Sorted afterwards, those with a face that is said to be made neutral by a partly filled plane, or with a warning of a field, did no better than predicting no change, and those with a gap of over 6 eV were about 1.2 eV off. The work and the dipole are unchecked. About a fifth of the library was added after this comparison: most of its magnets, ordered alloys and semimetals, every crystal of over 24 atoms, and those with Pr, Nd or a noble gas.", "properties": {"valence offset": {"bar": "missed, with a mean error in a change of 0.92 eV, against a bar of 0.35 and 1.76 for predicting no change", "least_change_taken_as_resolved": "0.95 eV"}, "conduction offset": {"bar": "missed, with a mean error in a change of 0.70 eV, against a bar of 0.35 and 1.42 for predicting no change", "least_change_taken_as_resolved": "0.95 eV"}}}, "known_limit": "Our DFT code often warns that a k-mesh, which is shifted off Γ, lacks the crystal's symmetry. For 107 bulk crystals with that warning, the HSE06 gaps were within 0.1 eV of VASP's. Its effect on the slabs is untested.", "warnings": ["Nothing tests how far the two crystals would react in time, or whether this interface could be grown. Other faces, endings or oxygen contents can give very different values."], "caution": "Some of these results are doubtful; see the notes after them.", "substrate": {"formula": "Sb2Se3", "space_group": "Pnma", "lattice_lengths_A": [11.993, 3.991, 11.636], "face": "(100)", "cells_in_the_ending": 1, "outer_planes_before_relaxing": "Se, SbSe at 0.9 Å, SbSe at 2.0 Å, SbSe at 3.0 Å", "on_the_relaxed_bare_face": "each element's outermost atom lies at a depth of 0.0 Å for Se and 0.9 Å for Sb", "hse06_gap_eV": 1.34, "r2scan_rvv10_gap_without_spin_orbit_coupling_eV": 1.12, "spin_orbit_coupling_included": true, "bare_ionisation_energy_eV": 5.47, "bare_electron_affinity_eV": 4.13}, "film": {"formula": "OsAl2", "space_group": "I4/mmm", "lattice_lengths_A": [3.149, 3.149, 8.285], "face": "(110)", "cells_in_the_ending": 1, "outer_planes_before_relaxing": "OsAl₂, OsAl₂ at 2.2 Å", "on_the_relaxed_bare_face": "each element's outermost atom lies at a depth of 0.0 Å for Al and 0.2 Å for Os", "note": "The lattice lengths are the unstrained crystal's, and the bare levels the strained film's.", "hse06_gap_eV": 1.03, "r2scan_rvv10_gap_without_spin_orbit_coupling_eV": 0.5, "spin_orbit_coupling_included": true, "bare_ionisation_energy_eV": 5.0, "bare_electron_affinity_eV": 3.96}, "fit": "5 cells of OsAl₂(110) on 2 of Sb₂Se₃(100), with [3-3-1] along [010], in 92.9 Å² and 230 atoms; the film is strained by +3.8% and −3.0% in the plane and +0.6% along its normal", "values": {"valence_offset_eV": 0.19, "conduction_offset_eV": -0.12, "work_of_separation_J_per_m2": 1.3, "shortest_distance_across_A": 2.46, "interface_dipole_eV": -0.29, "alignment": "between types I and II, as the two conduction edges are nearly level"}, "standard_errors": {}, "definitions": {"valence_offset_eV": "The film's valence edge less the substrate's.", "conduction_offset_eV": "The film's conduction edge less the substrate's.", "work_of_separation_J_per_m2": "The energy to part the interface into two relaxed slabs, with the film still strained.", "shortest_distance_across_A": "The shortest distance between an atom of the substrate and one of the film.", "interface_dipole_eV": "How far joining raises the film's levels against the substrate's, from where a common vacuum level puts them."}, "search": ["the learned potential PET-MAD, with D3's dispersion, relaxed 32 placings, and has a work of separation of 1.36 J/m² for this one", "Sb₂Se₃ ends, before relaxing and in one cell of its face, in Se, SbSe at 0.9 Å, SbSe at 2.0 Å, SbSe at 3.0 Å", "OsAl₂ ends, before relaxing and in one cell of its face, in OsAl₂, OsAl₂ at 2.2 Å"], "other_endings": [], "bonding": "shortest distance across 2.46 Å (Os–Se, the film's atom first); contacts within 1.17 times their covalent radii and 0.7 Å of both atoms' shortest: Os–Se 4.3 per nm² at 2.46–2.68 Å, Al–Se 6.5 per nm² at 2.52–2.81 Å, Os–Sb 2.2 per nm² at 2.59–2.77 Å, Al–Sb 1.1 per nm² at 3.00 Å", "structure": {"cell_A": [[-7.983, 0.0, 0.0], [-3.991, -11.636, 0.0], [0.0, 0.0, 60.48]], "symbols": "Se Sb Se Se Sb Sb Se Se Sb Se Se Sb Se Se Sb Sb Se Se Sb Se Se Sb Se Se Sb Sb Se Se Sb Se Se Sb Se Se Sb Sb Se Se Sb Se Se Sb Se Se Sb Sb Se Se Sb Se Se Sb Se Se Sb Sb Se Se Sb Se Se Sb Se Se Sb Sb Se Se Sb Se Se Sb Se Se Sb Sb Se Se Sb Se Os Al Al Os Al Al Os Al Al Os Al Al Os Al Al Os Al Al Os Al Al Os Al Al Os Al Al Os Al Al Os Al Al Os Al Al Os Al Al Os Al Al Os Al Al Os Al Al Os Al Al Os Al Al Os Al Al Os Al Al Os Al Al Os Al Al Os Al Al Os Al Al Os Al Al Os Al Al Os Al Al Os Al Al Os Al Al Os Al Al Os Al Al Os Al Al Os Al Al Os Al Al Os Al Al Os Al Al Os Al Al Os Al Al Os Al Al Os Al Al Os Al Al Os Al Al Os Al Al Os Al Al Os Al Al Os Al Al Os Al Al Os Al Al Os Al Al Os Al Al", "substrate_atoms": 80, "positions_from_the_learned_potential_A": [[-6.99, -9.42, 7.5], [-5.0, -11.11, 8.37], [-5.0, -6.36, 8.32], [-6.99, -1.55, 9.5], [-6.99, -7.59, 9.56], [-4.99, -3.76, 10.48], [-4.99, -10.14, 10.75], [-6.99, -5.22, 11.58], [-6.99, -0.42, 11.82], [-4.99, -2.25, 12.65], [-6.99, -8.07, 13.6], [-4.99, -6.26, 14.38], [-4.99, -11.0, 14.6], [-6.99, -4.33, 15.48], [-6.99, -9.64, 15.77], [-4.99, -2.0, 16.48], [-4.99, -7.3, 16.77], [-6.99, -0.63, 17.65], [-6.99, -5.38, 17.87], [-4.99, -3.57, 18.65], [-6.99, -9.39, 19.6], [-4.99, -11.2, 20.38], [-4.99, -6.45, 20.59], [-6.99, -1.49, 21.48], [-6.99, -7.81, 21.76], [-4.99, -3.82, 22.48], [-4.99, -10.15, 22.76], [-6.99, -5.18, 23.65], [-6.99, -0.44, 23.86], [-4.99, -2.25, 24.64], [-6.79, -7.94, 25.55], [-4.76, -5.96, 26.49], [-4.73, -11.16, 26.8], [-6.75, -4.33, 27.44], [-6.81, -9.51, 27.66], [-6.44, -0.7, 30.16], [-4.74, -7.52, 28.67], [-3.42, -9.67, 30.75], [-6.51, -6.18, 30.21], [-4.98, -2.93, 30.6], [-10.98, -9.42, 7.5], [-8.99, -11.11, 8.37], [-8.99, -6.36, 8.32], [-2.99, -1.55, 9.5], [-3.0, -7.59, 9.56], [-8.99, -3.76, 10.48], [-8.98, -10.14, 10.75], [-3.0, -5.22, 11.58], [-3.0, -0.42, 11.82], [-1.0, -2.25, 12.65], [-2.99, -8.07, 13.6], [-8.98, -6.26, 14.38], [-8.98, -11.0, 14.6], [-2.99, -4.33, 15.48], [-10.98, -9.64, 15.77], [-1.0, -2.0, 16.48], [-8.98, -7.3, 16.77], [-2.99, -0.63, 17.65], [-2.99, -5.38, 17.87], [-8.98, -3.57, 18.65], [-10.98, -9.39, 19.6], [-8.98, -11.2, 20.38], [-8.98, -6.45, 20.59], [-2.99, -1.49, 21.48], [-2.99, -7.81, 21.76], [-8.98, -3.82, 22.48], [-8.98, -10.15, 22.76], [-2.99, -5.18, 23.65], [-2.99, -0.44, 23.86], [-1.0, -2.25, 24.64], [-2.84, -8.07, 25.45], [-8.52, -6.0, 26.51], [-8.66, -11.19, 26.73], [-2.95, -4.32, 27.77], [-10.59, -9.54, 27.47], [-1.04, -1.37, 28.83], [-8.64, -7.5, 28.83], [-6.67, -11.55, 30.27], [-2.68, -5.72, 29.97], [-8.87, -3.83, 30.64], [-8.27, -3.22, 52.79], [-6.93, -5.57, 52.98], [-9.62, -5.52, 52.98], [-2.29, -4.38, 50.58], [-8.92, -6.74, 50.66], [-7.63, -4.35, 50.66], [-8.27, -3.22, 48.38], [-6.93, -5.59, 48.38], [-9.62, -5.49, 48.38], [-2.29, -4.38, 46.14], [-8.92, -6.76, 46.14], [-7.62, -4.33, 46.14], [-8.27, -3.22, 43.9], [-6.93, -5.59, 43.9], [-9.62, -5.49, 43.9], [-2.29, -4.38, 41.66], [-8.92, -6.76, 41.66], [-7.62, -4.33, 41.66], [-8.27, -3.22, 39.42], [-6.93, -5.59, 39.42], [-9.62, -5.49, 39.42], [-2.28, -4.37, 37.18], [-8.91, -6.74, 37.17], [-7.63, -4.34, 37.17], [-8.26, -3.2, 34.92], [-6.92, -5.59, 34.95], [-9.62, -5.5, 34.93], [-2.3, -4.43, 32.75], [-8.93, -6.76, 32.69], [-7.57, -4.36, 32.71], [-8.27, -7.87, 52.79], [-6.93, -10.22, 52.98], [-9.62, -10.17, 52.98], [-10.27, -9.03, 50.58], [-8.92, -11.39, 50.66], [-7.63, -9.0, 50.66], [-8.27, -7.87, 48.38], [-6.93, -10.25, 48.38], [-9.62, -10.15, 48.38], [-10.27, -9.03, 46.14], [-8.92, -11.41, 46.14], [-7.62, -8.98, 46.14], [-8.27, -7.87, 43.9], [-6.93, -10.25, 43.9], [-9.62, -10.15, 43.9], [-10.27, -9.03, 41.66], [-8.92, -11.41, 41.66], [-7.62, -8.98, 41.66], [-8.27, -7.87, 39.42], [-6.93, -10.25, 39.42], [-9.62, -10.15, 39.42], [-10.27, -9.04, 37.2], [-8.92, -11.4, 37.17], [-7.62, -9.0, 37.18], [-8.25, -7.87, 34.98], [-6.94, -10.22, 34.92], [-9.63, -10.16, 34.96], [-10.21, -8.99, 32.82], [-8.92, -11.33, 32.71], [-7.67, -9.01, 32.61], [-4.28, -0.89, 52.79], [-2.94, -3.24, 52.98], [-5.63, -3.19, 52.98], [-6.28, -2.05, 50.58], [-4.93, -4.41, 50.66], [-3.63, -2.02, 50.66], [-4.28, -0.89, 48.38], [-2.94, -3.27, 48.38], [-5.62, -3.17, 48.38], [-6.28, -2.05, 46.14], [-4.93, -4.43, 46.14], [-3.63, -2.0, 46.14], [-4.28, -0.89, 43.9], [-2.94, -3.27, 43.9], [-5.62, -3.17, 43.9], [-6.28, -2.05, 41.66], [-4.93, -4.43, 41.66], [-3.63, -2.0, 41.66], [-4.28, -0.89, 39.42], [-2.94, -3.27, 39.42], [-5.62, -3.17, 39.42], [-6.28, -2.05, 37.18], [-4.93, -4.41, 37.17], [-3.63, -2.02, 37.17], [-4.28, -0.9, 34.94], [-2.94, -3.24, 34.9], [-5.62, -3.19, 34.89], [-6.31, -1.98, 32.69], [-4.89, -4.48, 32.6], [-3.59, -2.04, 32.54], [-4.28, -5.55, 52.79], [-2.94, -7.9, 52.98], [-5.63, -7.85, 52.98], [-6.28, -6.71, 50.58], [-4.93, -9.07, 50.66], [-3.63, -6.68, 50.66], [-4.28, -5.54, 48.38], [-2.94, -7.92, 48.38], [-5.62, -7.82, 48.38], [-6.28, -6.71, 46.14], [-4.93, -9.08, 46.14], [-3.63, -6.66, 46.14], [-4.28, -5.54, 43.9], [-2.94, -7.92, 43.9], [-5.62, -7.82, 43.9], [-6.28, -6.71, 41.66], [-4.93, -9.08, 41.66], [-3.63, -6.66, 41.66], [-4.28, -5.54, 39.42], [-2.94, -7.92, 39.42], [-5.62, -7.82, 39.42], [-6.27, -6.71, 37.2], [-4.93, -9.07, 37.18], [-3.64, -6.67, 37.18], [-4.29, -5.54, 34.95], [-2.92, -7.9, 34.97], [-5.62, -7.86, 34.92], [-6.29, -6.71, 32.72], [-5.04, -9.06, 32.55], [-3.63, -6.76, 32.72], [-4.28, -10.2, 52.79], [-6.93, -0.91, 52.98], [-1.64, -0.87, 52.98], [-6.28, -11.36, 50.58], [-0.94, -2.08, 50.66], [-11.62, -11.33, 50.66], [-4.28, -10.2, 48.38], [-6.93, -0.94, 48.38], [-1.63, -0.84, 48.38], [-6.28, -11.36, 46.14], [-0.94, -2.1, 46.14], [-11.61, -11.31, 46.14], [-4.28, -10.2, 43.9], [-6.93, -0.94, 43.9], [-1.63, -0.84, 43.9], [-6.28, -11.36, 41.66], [-0.94, -2.1, 41.66], [-11.61, -11.31, 41.66], [-4.28, -10.2, 39.42], [-6.93, -0.94, 39.42], [-1.63, -0.84, 39.42], [-6.28, -11.36, 37.19], [-0.93, -2.08, 37.18], [-11.62, -11.33, 37.17], [-4.31, -10.2, 34.93], [-6.91, -0.9, 34.93], [-1.64, -0.86, 34.94], [-6.32, -11.41, 32.73], [-0.94, -2.04, 32.65], [-11.67, -11.33, 32.67]], "relaxed_positions_A": [[-6.99, -9.42, 7.5], [-5.0, -11.11, 8.37], [-5.0, -6.36, 8.32], [-6.99, -1.55, 9.5], [-6.99, -7.59, 9.56], [-4.99, -3.76, 10.48], [-4.99, -10.14, 10.75], [-6.99, -5.22, 11.58], [-6.99, -0.42, 11.82], [-4.99, -2.25, 12.65], [-6.99, -8.07, 13.6], [-4.99, -6.26, 14.38], [-4.99, -11.0, 14.6], [-6.99, -4.33, 15.48], [-6.99, -9.64, 15.77], [-4.99, -2.0, 16.48], [-4.99, -7.3, 16.77], [-6.99, -0.63, 17.65], [-6.99, -5.38, 17.87], [-4.99, -3.57, 18.65], [-6.99, -9.39, 19.6], [-4.99, -11.2, 20.38], [-4.99, -6.45, 20.59], [-6.99, -1.49, 21.48], [-6.99, -7.81, 21.76], [-4.99, -3.82, 22.48], [-4.99, -10.15, 22.76], [-6.99, -5.18, 23.65], [-6.99, -0.44, 23.86], [-4.99, -2.25, 24.64], [-6.88, -8.06, 25.58], [-4.87, -6.04, 26.34], [-4.85, -11.2, 26.82], [-6.8, -4.38, 27.41], [-6.9, -9.62, 27.66], [-6.53, -0.82, 30.18], [-4.81, -7.49, 28.59], [-3.42, -9.7, 30.77], [-6.55, -6.08, 30.23], [-4.86, -2.93, 30.64], [-10.98, -9.42, 7.5], [-8.99, -11.11, 8.37], [-8.99, -6.36, 8.32], [-2.99, -1.55, 9.5], [-3.0, -7.59, 9.56], [-8.99, -3.76, 10.48], [-8.98, -10.14, 10.75], [-3.0, -5.22, 11.58], [-3.0, -0.42, 11.82], [-1.0, -2.25, 12.65], [-2.99, -8.07, 13.6], [-8.98, -6.26, 14.38], [-8.98, -11.0, 14.6], [-2.99, -4.33, 15.48], [-10.98, -9.64, 15.77], [-1.0, -2.0, 16.48], [-8.98, -7.3, 16.77], [-2.99, -0.63, 17.65], [-2.99, -5.38, 17.87], [-8.98, -3.57, 18.65], [-10.98, -9.39, 19.6], [-8.98, -11.2, 20.38], [-8.98, -6.45, 20.59], [-2.99, -1.49, 21.48], [-2.99, -7.81, 21.76], [-8.98, -3.82, 22.48], [-8.98, -10.15, 22.76], [-2.99, -5.18, 23.65], [-2.99, -0.44, 23.86], [-1.0, -2.25, 24.64], [-2.89, -8.09, 25.45], [-8.58, -6.0, 26.46], [-8.78, -11.25, 26.76], [-2.93, -4.36, 27.46], [-10.71, -9.56, 27.48], [-1.1, -1.53, 28.85], [-8.76, -7.41, 28.88], [-6.69, -11.65, 30.34], [-2.79, -5.69, 29.67], [-8.97, -3.89, 30.64], [-8.24, -3.18, 52.8], [-6.9, -5.53, 52.99], [-9.59, -5.48, 52.99], [-2.26, -4.34, 50.6], [-8.89, -6.7, 50.67], [-7.6, -4.31, 50.67], [-8.24, -3.18, 48.39], [-6.9, -5.56, 48.39], [-9.59, -5.46, 48.39], [-2.26, -4.34, 46.16], [-8.89, -6.72, 46.15], [-7.59, -4.29, 46.15], [-8.24, -3.18, 43.92], [-6.9, -5.56, 43.91], [-9.59, -5.46, 43.92], [-2.26, -4.34, 41.68], [-8.89, -6.72, 41.68], [-7.59, -4.29, 41.68], [-8.24, -3.18, 39.44], [-6.9, -5.56, 39.44], [-9.59, -5.46, 39.44], [-2.25, -4.34, 37.21], [-8.89, -6.69, 37.2], [-7.59, -4.32, 37.2], [-8.21, -3.15, 34.97], [-6.89, -5.54, 34.98], [-9.58, -5.48, 34.97], [-2.27, -4.36, 32.83], [-8.92, -6.72, 32.73], [-7.57, -4.32, 32.75], [-8.24, -7.84, 52.8], [-6.9, -10.18, 52.99], [-9.59, -10.14, 52.99], [-10.24, -9.0, 50.6], [-8.89, -11.35, 50.67], [-7.6, -8.97, 50.67], [-8.24, -7.83, 48.39], [-6.9, -10.21, 48.39], [-9.59, -10.11, 48.39], [-10.24, -9.0, 46.16], [-8.89, -11.37, 46.15], [-7.59, -8.95, 46.15], [-8.24, -7.83, 43.92], [-6.9, -10.21, 43.91], [-9.59, -10.11, 43.92], [-10.24, -9.0, 41.68], [-8.89, -11.37, 41.68], [-7.59, -8.95, 41.68], [-8.24, -7.83, 39.44], [-6.9, -10.21, 39.44], [-9.59, -10.11, 39.44], [-10.25, -9.0, 37.21], [-8.9, -11.35, 37.2], [-7.59, -8.98, 37.2], [-8.23, -7.83, 34.99], [-6.91, -10.17, 34.94], [-9.6, -10.12, 34.99], [-10.18, -8.97, 32.82], [-8.9, -11.28, 32.77], [-7.62, -8.96, 32.62], [-4.25, -0.85, 52.8], [-2.91, -3.2, 52.99], [-5.6, -3.15, 52.99], [-6.25, -2.01, 50.6], [-4.9, -4.37, 50.67], [-3.6, -1.98, 50.67], [-4.25, -0.85, 48.39], [-2.91, -3.23, 48.39], [-5.59, -3.13, 48.39], [-6.25, -2.01, 46.16], [-4.9, -4.39, 46.15], [-3.6, -1.96, 46.15], [-4.25, -0.85, 43.92], [-2.91, -3.23, 43.91], [-5.59, -3.13, 43.92], [-6.25, -2.01, 41.68], [-4.9, -4.39, 41.68], [-3.6, -1.96, 41.68], [-4.25, -0.85, 39.44], [-2.91, -3.23, 39.44], [-5.59, -3.13, 39.44], [-6.24, -2.02, 37.2], [-4.91, -4.36, 37.19], [-3.6, -2.0, 37.2], [-4.25, -0.86, 34.97], [-2.9, -3.2, 34.97], [-5.59, -3.16, 34.93], [-6.27, -1.95, 32.7], [-4.88, -4.44, 32.66], [-3.58, -2.02, 32.68], [-4.25, -5.51, 52.8], [-2.91, -7.86, 52.99], [-5.6, -7.81, 52.99], [-6.25, -6.67, 50.6], [-4.9, -9.03, 50.67], [-3.6, -6.64, 50.67], [-4.25, -5.51, 48.39], [-2.91, -7.88, 48.39], [-5.59, -7.78, 48.39], [-6.25, -6.67, 46.16], [-4.9, -9.05, 46.15], [-3.6, -6.62, 46.15], [-4.25, -5.51, 43.92], [-2.91, -7.88, 43.91], [-5.59, -7.78, 43.92], [-6.25, -6.67, 41.68], [-4.9, -9.05, 41.68], [-3.6, -6.62, 41.68], [-4.25, -5.51, 39.44], [-2.91, -7.88, 39.44], [-5.59, -7.78, 39.44], [-6.24, -6.67, 37.21], [-4.91, -9.02, 37.2], [-3.6, -6.65, 37.2], [-4.25, -5.51, 34.98], [-2.91, -7.85, 34.96], [-5.59, -7.82, 34.96], [-6.26, -6.66, 32.74], [-4.97, -8.99, 32.64], [-3.59, -6.66, 32.67], [-4.25, -10.16, 52.8], [-6.9, -0.88, 52.99], [-1.61, -0.83, 52.99], [-6.25, -11.32, 50.6], [-0.91, -2.05, 50.67], [-11.59, -11.29, 50.67], [-4.25, -10.16, 48.39], [-6.9, -0.9, 48.39], [-1.6, -0.8, 48.39], [-6.25, -11.32, 46.16], [-0.91, -2.06, 46.15], [-11.58, -11.27, 46.15], [-4.25, -10.16, 43.92], [-6.9, -0.9, 43.91], [-1.6, -0.8, 43.92], [-6.25, -11.32, 41.68], [-0.91, -2.06, 41.68], [-11.58, -11.27, 41.68], [-4.25, -10.16, 39.44], [-6.9, -0.9, 39.44], [-1.6, -0.8, 39.44], [-6.25, -11.32, 37.21], [-0.91, -2.03, 37.2], [-11.59, -11.3, 37.19], [-4.29, -10.16, 34.96], [-6.89, -0.86, 34.96], [-1.6, -0.82, 34.98], [-6.28, -11.38, 32.74], [-0.91, -2.01, 32.72], [-11.64, -11.31, 32.72]], "largest_force_eV_per_A": 0.056}, "notes_on_the_results": {"warnings": ["Alone, the slab of OsAl₂ carries a field, by which its bare levels were moved 0.15 eV.", "Alone, the slab of OsAl₂ has states deep in its gap, as a face that isn't fully reconstructed does. Its bare levels, the dipole and the work may therefore be far from a real surface's, and so may the line-up where the crystals hardly bond.", "The joined cell has next to no gap in r²SCAN, so the offsets depend on how the states there are filled.", "The joined cell has rearranged, moving an atom of Se in Sb₂Se₃ by 2.8 Å, and another search could end elsewhere.", "The crystals have begun to react or mix, and the values include that. These atoms have lost at least half of their shortest bonds to their own crystal, and are bonded to the other: 1 Se of Sb₂Se₃ (from Sb to Al)."]}, "run_times": ["structure search with the learned potential PET-MAD and D3 (230 atoms): 712 s on 16 vCPUs (AMD EPYC).", "r²SCAN+rVV10 potentials and edges of a bulk crystal in our DFT code, 2 runs (3 to 20 atoms): 3 to 27 s each on 16 vCPUs (AMD EPYC).", "HSE06 band edges of a bulk crystal in our DFT code, 2 runs (3 to 20 atoms): 5 to 43 s each on 16 vCPUs (AMD EPYC).", "r²SCAN+rVV10 relaxation of a slab in our DFT code, 3 runs (80 to 230 atoms): 129 to 2,239 s each on 16 vCPUs (Intel Xeon).", "r²SCAN+rVV10 single point of a slab in our DFT code, 3 runs (80 to 230 atoms): 66 to 611 s each on 16 vCPUs (Intel Xeon)."]}